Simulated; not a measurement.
{"formula": "Cs2EuV4O12", "space_group": "P4/mmm", "property": "orbital make-up of the electronic states", "method": {"name": "r²SCAN, with Löwdin's projections of the states", "program": "our DFT code", "known_error": "In our tests on 61 crystals, our DFT code and VASP agreed within 0.05 eV on a centre and 1 point on a share nine times in ten, but another choice of orbitals often changes a share by 10 to 60% of itself, and typically moves a centre by 0.1 eV, or by 0.3 for an early metal's d and 0.7 for a metal's p."}, "notes": ["Our DFT code projects the states on free atoms' orbitals, made orthogonal by Löwdin's method, and our own script averages over energy, so counts and shares are approximate.", "A shell's centre is the mean energy of the middle 80% of its filled states, over all its element's atoms, and its marks are the means around their 10% and 90% points. Its count includes its share of the bonds, so a formally empty shell has one too.", "What a shell has below the lowest energy that is counted, as in the 2s bands of N, O and F, is left out, so its count can be short.", "Energies are from the Fermi level, and states are counted down to −12 eV, or −17 for Cs 5p. A shell may have gaps between its marks, so its centre is a mean and needn't be a level. Weight in a distant band can pull a mark far out, and the centre too.", "Densities of states are of both spins, and are converged to about 5%, except beside narrow peaks and in dips. Those at the Fermi level are averaged over about 0.1 eV, so beside a steep edge they take in its tail.", "The empty d shell of Cs isn't projected on, though those of Ca, Sr and Ba are. So the other atoms' figures take in part of that weight, and can read up to about a fifth higher than they would beside one of those three.", "The rest of the states lies in shells that aren't named, such as most elements' outer s, or in no orbital, as between the atoms. Most metals' empty p shells aren't projected on, so their neighbours' counts and shares take in part of that weight.", "The d shell of Eu is wide enough to take in part of the neighbours' states, so its weight in the filled states and at the Fermi level can be too high.", "These states are calculated without spin–orbit coupling, which would split Cs 5p and Eu 4f.", "The remaining notes are on the crystal's structure and ground state.", "r²SCAN can make the volume of a compound of divalent Eu 5% too small.", "r²SCAN can choose the wrong magnetic order in a metal."], "caution": "The crystal's structure or ground state is in some doubt; see the notes after the results.", "structure": {"cell": {"a": 7.825, "c": 5.572}, "sites": [["Cs", "2e", 0, 0.5, 0.5], ["Eu", "1b", 0, 0, 0.5], ["V", "4j", 0.2737, 0.2737, 0], ["O", "4n", 0.237, 0.5, 0], ["O", "8r", 0.1893, 0.1893, 0.244]], "relaxed_in": "r²SCAN", "starting_structure": "a guess, made by putting other elements into another crystal's structure, and relaxing or resizing it with learned potentials"}, "values": {"filled_shells": {"Cs 5p": {"electrons_per_atom": 5.9, "centre_eV": -8.97, "lower_mark_eV": -9.1, "upper_mark_eV": -7.7}, "Eu 5d": {"electrons_per_atom": 0.8, "centre_eV": -5.76, "lower_mark_eV": -7.9, "upper_mark_eV": -4.1}, "Eu 4f": {"electrons_per_atom": 6.7, "centre_eV": -0.47, "lower_mark_eV": -0.6, "upper_mark_eV": -0.2}, "V 3d": {"electrons_per_atom": 3.0, "centre_eV": -6.06, "lower_mark_eV": -7.3, "upper_mark_eV": -4.5}, "O 2p": {"electrons_per_atom": 4.8, "centre_eV": -5.11, "lower_mark_eV": -6.9, "upper_mark_eV": -3.5}}, "states_at_the_fermi_level_per_eV_per_atom": 0.42, "mean_states_per_eV_per_atom_in_ranges_from_the_fermi_level": {"−1.5 to 0 eV": 0.25, "−0.3 to 0 eV": 0.17, "0 to 0.3 eV": 0.44, "0 to 1.5 eV": 0.52}, "shares_at_the_fermi_level_percent": {"Eu 4f": 60, "V 3d": 29, "O 2p": 8, "Eu 5d": 1, "the rest": 2}, "states_at_the_fermi_level_per_eV_per_atom_of_its_element": {"Eu 5d": 0.052, "Eu 4f": 4.81, "V 3d": 0.57, "O 2p": 0.056}}, "ground_state": {"method": "r²SCAN", "program": "our DFT code", "energy_above_hull_meV_per_atom": 14, "magnetic_order": "ferromagnetic"}, "notes_on_the_results": {"notes": ["Within 1.5 eV of the Fermi level the density of states, per eV and atom and averaged over about 0.1 eV, is highest (0.89) at −0.60 eV. It stays above half of that from −0.68 to −0.28 eV. Unaveraged, it is under 0.002, as in a gap or a very light band, from about −2.97 to −0.67 eV.", "The remaining notes are on the crystal's structure and ground state.", "r²SCAN puts europium's filled 4f states too high, which often closes a gap, and then makes its magnetic order unreliable. In that functional the crystal's electrons nearly fill whole bands, so the real one may well be a semiconductor."]}, "run_times": {"this_property": ["Our DFT code, r²SCAN single point with density of states (19 atoms, 175 k-points, 972-point k-mesh for the density of states, spin-polarised): 2.4 min on 16 vCPUs (Intel Xeon)."]}}